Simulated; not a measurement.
{"property": "local vibrational modes of a defect", "host": "wurtzite GaN", "formula": "GaN", "defect": "F on a site of N paired with Fe on a site of Ga", "symbol": "F_N–Fe_Ga", "charge": "+2", "space_group_of_the_host": "P6_3mc", "series": ["Local modes of F on a site of N paired with another defect, in wurtzite GaN", "Local modes of F_N–Fe_Ga in wurtzite GaN, by charge", "Local modes of F_N–Fe_Ga(+2) across hosts"], "method": "Every value is calculated by DFT, and not measured, in the plane-wave PAW program VASP 6.6.1, and is in the meta-GGA r²SCAN unless it's under another method's name. The cell has 156 sites, on the lattice of r²SCAN in our DFT code, with one mean-value k-point, a cutoff of 500 eV and the PAW files F_GW_new, Fe_pv, Ga_d_GW and N_GW_new. Its charge has a uniform background, and its forces no correction for that. Each run began with a rough one in PBEsol, from neutral atoms, whose mismatch in charge can set off a BRMIX warning there. The form and spin that it starts from were the lowest at this charge in HSE06, in a search of many sites, shapes and spins in our DFT code, on an earlier build, in which this charge is stable for some Fermi levels. That leaves out states whose carrier spreads into the host's bands. Such a search misses a lower form in about 4% of cases. r²SCAN relaxed that start, and moved the light atom (F#1) by ±0.02 Å along three axes. The other force constants began as the perfect supercell's in r²SCAN, with guessed springs for new bonds. Those that a local mode needs were then calculated, by further moves along it, until at least 95% of it lay along calculated moves. That analysis is by our own code. To compare methods, r²SCAN, the screened hybrid HSE06 and the GGAs PBEsol and RPBE were each set to relax the defect in a cell of 72 sites with one k-point, and to move one light atom there along its stiffest axis. All keep that one lattice. Each method's own would change its values. There is no dispersion term, spin–orbit coupling, temperature or zero-point expansion of the lattice.", "lab_check": "For modes of heavier atoms, r²SCAN passed a check against 45 measured lines in semiconductors, with none in an oxide. It found no mode for one. Its harmonic values of the rest were 2.0% off on average and 9% at worst, and its changes between defects in one host were 8% off, with the right sign in 269 of the 270 that were over 3%. HSE06 was about 2% off, and PBEsol and RPBE 3 to 4% too low. Over both H and heavier atoms, 45 isotope shifts were 4.6% off. Most of the measured lines were read in abstracts, reviews and tables, and no mode in a gap of the host's bands was among them.", "known_error": "Most defects' modes in such crystals differ by under 3% between this cell and a smaller one. But among those for which the smaller was given up, as here, they differed by up to 15%, and no cell larger than this one was tried. Harder PAW files at 950 eV changed 115 defects' modes by 0.5% on average and 7% at most. Moving every atom changed three defects' by at most 0.2%. A mode near a band's edge can count as local in one cell and not in another, and one can be missed if it's weakly localised, above all in a gap, or if it lies mostly on a displaced neighbour. Under 1,000 cm⁻¹ HSE06's values, which come from its forces, are now and then rough. ", "definitions": "A local mode here lies outside the perfect crystal's phonon bands (over 1% above their top, or in a gap and 2.5% clear of them), and has at least 30% of its kinetic energy on the light atoms and their neighbours. The defect's other atoms may have modes of their own, which are given apart, and only where they were calculated and lie over 2% above the bands. The point group is that of the atoms within about 3 Å of the defect, to 0.05 Å. Modes that it makes degenerate are given as one, at their mean, since the cell's shape and its k-points can split them, and can lower the point group too. Wavenumbers are harmonic unless they're called anharmonic, and are for each element's commonest isotope. Whether a mode shows in infrared absorption or Raman scattering isn't calculated. A light atom's force constants and own wavenumbers are with every other atom held, along its three principal axes, and aren't lines of a spectrum. Its quartiles are those of the wavenumbers among which its kinetic energy along that axis is shared once all atoms move. Inside the host's bands these are rough, since they rest mostly on the perfect crystal's force constants, and are no sharp lines. A small v is a vacancy.", "notes": ["A smaller cell, of 72 sites, was tried first and given up. A light atom's bond came out 1.4% off the search's."], "structure_in_r²SCAN": {"shape": "One F lies on a 4-fold site of N, with 1 Fe at 2.12 Å and 3 Ga at 2.19 to 2.27 Å. One Fe lies on a 4-fold site of Ga, with 3 N at 1.91 to 1.92 Å and 1 F at 2.12 Å. Those two atoms are 2.12 Å apart.", "point_group": "Cs", "atoms_Å": {"F#1": "0.000 0.000 0.000", "Fe#2": "1.739 -1.003 0.674", "Ga#3": "-1.775 -1.065 0.722", "Ga#4": "0.037 2.070 0.723", "Ga#5": "0.036 -0.020 -2.273", "N#6": "1.635 -0.942 2.587", "N#7": "3.231 -0.015 -0.002", "N#8": "1.629 -2.789 -0.002"}, "largest_force_left_eV/Å": 0.006}, "electrons_in_r²SCAN": {"net_spin_μB": 5, "moments_in_the_atoms'_spheres_μB": {"F#1": 0.05, "Fe#2": 3.9, "N#6": 0.16, "N#7": 0.16, "N#8": 0.16}, "least_gap_within_one_spin_at_the_k_point_eV": 1.55, "energies_of_other_net_spins_above_it_unrelaxed_with_72_sites_and_one_k_point_eV": {"3 μB": 1.05, "7 μB": 3.42}}, "top_of_the_host's_phonon_bands_in_r²SCAN": "742 cm⁻¹, from the force constants of a perfect cell of 156 sites. Those lack the long-range field of the longest longitudinal optical waves, which may lie higher, or in a gap. Without that field a gap among the optical bands can also close, and a mode in it then isn't listed.", "local_modes": "In r²SCAN none was found about F#1, whose motion is shared among the host's own modes, or only weakly localised.", "light_atoms_in_r²SCAN": [{"atom": "F#1", "neighbours_Å": {"Fe#2": 2.117, "Ga#3": 2.192, "Ga#4": 2.193, "Ga#5": 2.273}, "principal_axes": [{"axis": "-0.83 0.49 -0.27", "force_constant_eV/Å²": 5.53, "own_wavenumber_cm⁻¹": 281, "quartiles_cm⁻¹": [250, 290, 300]}, {"axis": "0.50 0.87 0.04", "force_constant_eV/Å²": 3.71, "own_wavenumber_cm⁻¹": 230, "quartiles_cm⁻¹": [210, 220, 230]}, {"axis": "-0.26 0.10 0.96", "force_constant_eV/Å²": 3.43, "own_wavenumber_cm⁻¹": 221, "quartiles_cm⁻¹": [200, 210, 230]}]}], "own_wavenumber_of_F#1_along_its_stiffest_axis": {"by_method_with_72_sites_and_one_k_point_cm⁻¹": {"r²SCAN": 278, "HSE06": 284, "PBEsol": 258, "RPBE": 276}, "methods'_range_as_%_of_their_mean": 9.5}, "bonds_by_method_with_72_sites_and_one_k_point_Å": {"F#1–Fe#2": {"r²SCAN": 2.117, "HSE06": 2.103, "PBEsol": 2.143, "RPBE": 2.146}}, "host_crystal": {"primitive_cell_Å": ["3.1839 0.0000 0.0000", "-1.5920 2.7574 0.0000", "0.0000 0.0000 5.1846"], "supercell_matrices": {"156 sites": [[3, -1, 1], [-2, -3, 2], [1, -2, -2]], "72 sites": [[-2, 1, 1], [2, -1, 1], [3, 3, 1]]}}, "run_times": ["r²SCAN relaxation, force constants and local modes, in VASP, in the small cell (72 atoms): 2,453 s on 16 vCPUs (Intel Xeon).", "r²SCAN relaxation, force constants and local modes, in VASP, in the main cell (156 atoms): 4,390 s on 32 vCPUs (AMD EPYC).", "r²SCAN relaxation and displacements, in VASP, in the small cell (72 atoms): 1,435 s on 16 vCPUs (AMD EPYC).", "HSE06 relaxation and displacements, in VASP, in the small cell (72 atoms): 10,303 s on 32 vCPUs (AMD EPYC).", "PBEsol relaxation and displacements, in VASP, in the small cell (72 atoms): 722 s on 16 vCPUs (AMD EPYC).", "RPBE relaxation and displacements, in VASP, in the small cell (72 atoms): 848 s on 16 vCPUs (AMD EPYC).", "r²SCAN single point at another spin, in VASP, in the small cell, 2 runs (72 atoms): 360 to 387 s each on 16 vCPUs (AMD EPYC, Intel Xeon)."]}